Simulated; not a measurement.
{"formula": "Fr2MnTiS4", "space_group": "Fddd", "property": "Bader charges", "method": {"name": "r²SCAN+rVV10, with Bader's analysis of the density", "program": "our DFT code", "known_error": "In our tests on over 100 crystals, our DFT code's and VASP's mean charges of an element differed by 0.01 e in the median, and by about 0.3 e at most, in perchlorates, where our DFT code's match a calculation with all the electrons."}, "notes": ["A Bader charge is not an oxidation state: in a salt it's usually smaller, and in an alloy it also counts how the atoms share the space.", "Our own script averages the atoms' charges, and gives any maximum of the density on a bond between two like atoms of a non-metal or metalloid to those atoms.", "The values leave out spin–orbit coupling.", "The remaining notes are on the crystal's structure and ground state.", "Nearly all the compounds of Fr from which the hull is built are copies of like elements' compounds, so a missing competing phase is likelier than usual.", "Without a U, the gap in r²SCAN+rVV10 of a compound with moments on an open d shell can be several times too narrow.", "r²SCAN+rVV10 can choose the wrong magnetic order, or give one to a crystal that really has none."], "values": {"mean_charges_e": {"Fr": 0.84, "Mn": 1.15, "Ti": 1.77, "S": -1.15}, "mean_basin_volumes_Å3": {"Fr": 43.5, "Mn": 13.5, "Ti": 10.1, "S": 36.2}}, "structure": {"origin_choice": 2, "cell": {"a": 5.89, "b": 14.013, "c": 24.794}, "sites": [["Fr", "16g", 0.125, 0.125, 0.3003], ["Mn", "8a", 0.125, 0.125, 0.125], ["Ti", "8b", 0.125, 0.125, 0.625], ["S", "32h", 0.1114, 0.2828, 0.8247]], "relaxed_in": "r²SCAN+rVV10", "starting_structure": "a guess, made by putting other elements into another crystal's structure, with its cell estimated from like compounds, by learned potentials and a fit to DFT's volumes"}, "ground_state": {"method": "r²SCAN+rVV10", "program": "our DFT code", "energy_above_hull_meV_per_atom": 1, "magnetic_order": "antiferromagnetic"}, "run_times": {"this_property": ["Our DFT code, r²SCAN+rVV10 single point with Bader charges (16 atoms, 80 k-points, spin-polarised): 98 s on 16 vCPUs (Intel Xeon)."]}}